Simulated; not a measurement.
{"series": "Selective deposition: Ru(tmm)(CO)₃ [tricarbonyl(trimethylenemethane)ruthenium] on a layer of SiMe₂(C₂H₄CF₃)(NMe₂) [(dimethylamino)dimethyl(3,3,3-trifluoropropyl)silane] on each surface", "what_changes": "the surface", "about": "These values are gathered from the members' own records, and the series may have further members that aren't given here. A pair of members is compared in the methods that have both. The methods disagree on it if two put it in opposite orders, each by more than any stated margin, and it's otherwise too close to tell if one is within that margin. Signs are counted likewise. A percentage is null where the mean size is within the margin. Agreement between methods doesn't show that they're right.", "quantities": [{"quantity": "the whole precursor's adsorption energy on the full layer, in eV", "methods_and_checks": ["Plane-wave PAW DFT on slabs in the DFT code. Learned potentials proposed the structures, r²SCAN+rVV10 converged them, and any other method is a single point on those. Energies have no zero-point terms. Each member has the fastest of its searched reactions, by transition-state theory at 250 °C and 10 Pa, so the sort can change along the series. A product can fall back until its by-product leaves, or until a further step uses it up, which is assumed to take a second. An H atom that splits off an arriving molecule on a metal is assumed not to return. The layer is one packing in a small periodic cell, on an ideal slab, and a missing molecule repeats in every cell. A real layer has a range of gaps, and boundaries and dirt, and can spread aside to make room. A co-reactant can also change it, as by hydrolysing a silane's remaining ligands. So these numbers don't say whether a real film grows. No barrier in a layer has been checked against a measurement. Forty cases on layers were searched again, from another seed and with twice the effort. In r²SCAN+rVV10, 76 bound states moved by 0.06 eV on average (5% of the binding), and three were lower by 0.2 to 0.9 eV. 126 reactions' tops moved by 0.15 eV (13% of their mean distance from the gas's level): 12 were lower by 0.2 to 1.3 eV, and 14 higher by 0.2 to 1.0. So the fastest rate at 250 °C moved over a hundredfold on 17 of 75 faces. Both searches share their potentials and their rules for sites, and can miss the same path. These are calculated steps on ideal slabs, and no forecast of whether or where a film grows, even where the methods agree. A rule that we built on such steps called 22 of 50 published cases of selective deposition rightly (44%), where always saying “no selectivity” gets 25."], "members": [{"member": "amorphous SiO₂ with 4.1 OH per nm²", "r²SCAN+rVV10": -0.65, "rev-vdW-DF2": -0.54, "optB88-vdW": -0.84, "HSE06-D3(BJ)": -0.57, "ωB97M-V": -0.65}, {"member": "bare Ru(0001)", "note": "No sound bound state of the whole precursor was found."}, {"member": "methylated amorphous SiO₂ (a model of SiOCH), with 2.8 Si–CH₃ and 1.4 OH per nm²", "r²SCAN+rVV10": -0.6, "rev-vdW-DF2": -0.53, "optB88-vdW": -0.78, "HSE06-D3(BJ)": -0.63, "ωB97M-V": -0.63}], "agreement": {"margin": 0.1, "all methods": {"on_each_member's_sign": {"agree": 2, "disagree": 0}, "on_each_pair's_order": {"agree": 0, "disagree": 0, "too_close_to_tell": 1}}, "rev-vdW-DF2 against r²SCAN+rVV10": {"on_each_member's_sign": {"agree": 2, "disagree": 0}, "on_each_pair's_order": {"agree": 0, "disagree": 0, "too_close_to_tell": 1}, "mean_difference": 0.09, "mean_absolute_difference_as_percent_of_the_mean_size": 14.4, "mean_absolute_difference_in_changes_between_members_as_percent_of_their_mean_size": null}, "optB88-vdW against r²SCAN+rVV10": {"on_each_member's_sign": {"agree": 2, "disagree": 0}, "on_each_pair's_order": {"agree": 0, "disagree": 0, "too_close_to_tell": 1}, "mean_difference": -0.185, "mean_absolute_difference_as_percent_of_the_mean_size": 29.6, "mean_absolute_difference_in_changes_between_members_as_percent_of_their_mean_size": null}, "HSE06-D3(BJ) against r²SCAN+rVV10": {"on_each_member's_sign": {"agree": 2, "disagree": 0}, "on_each_pair's_order": {"agree": 0, "disagree": 0, "too_close_to_tell": 1}, "mean_difference": 0.025, "mean_absolute_difference_as_percent_of_the_mean_size": 8.8, "mean_absolute_difference_in_changes_between_members_as_percent_of_their_mean_size": null}, "ωB97M-V against r²SCAN+rVV10": {"on_each_member's_sign": {"agree": 2, "disagree": 0}, "on_each_pair's_order": {"agree": 0, "disagree": 0, "too_close_to_tell": 1}, "mean_difference": -0.015, "mean_absolute_difference_as_percent_of_the_mean_size": 2.4, "mean_absolute_difference_in_changes_between_members_as_percent_of_their_mean_size": null}}}, {"quantity": "the energy of the fastest reaction's top on the full layer, from the reactants, in eV", "methods_and_checks": ["Plane-wave PAW DFT on slabs in the DFT code. Learned potentials proposed the structures, r²SCAN+rVV10 converged them, and any other method is a single point on those. Energies have no zero-point terms. Each member has the fastest of its searched reactions, by transition-state theory at 250 °C and 10 Pa, so the sort can change along the series. A product can fall back until its by-product leaves, or until a further step uses it up, which is assumed to take a second. An H atom that splits off an arriving molecule on a metal is assumed not to return. The layer is one packing in a small periodic cell, on an ideal slab, and a missing molecule repeats in every cell. A real layer has a range of gaps, and boundaries and dirt, and can spread aside to make room. A co-reactant can also change it, as by hydrolysing a silane's remaining ligands. So these numbers don't say whether a real film grows. No barrier in a layer has been checked against a measurement. Forty cases on layers were searched again, from another seed and with twice the effort. In r²SCAN+rVV10, 76 bound states moved by 0.06 eV on average (5% of the binding), and three were lower by 0.2 to 0.9 eV. 126 reactions' tops moved by 0.15 eV (13% of their mean distance from the gas's level): 12 were lower by 0.2 to 1.3 eV, and 14 higher by 0.2 to 1.0. So the fastest rate at 250 °C moved over a hundredfold on 17 of 75 faces. Both searches share their potentials and their rules for sites, and can miss the same path. These are calculated steps on ideal slabs, and no forecast of whether or where a film grows, even where the methods agree. A rule that we built on such steps called 22 of 50 published cases of selective deposition rightly (44%), where always saying “no selectivity” gets 25."], "members": [{"member": "amorphous SiO₂ with 4.1 OH per nm²", "note": "O–H* + Ru(tmm)(CO)₃ → O–Ru(CO)₃(tmm·H)*. Its top is a constrained structure, and no saddle.", "r²SCAN+rVV10": 0.95, "rev-vdW-DF2": 1.1, "optB88-vdW": 0.74, "HSE06-D3(BJ)": 1.06, "ωB97M-V": 0.87}, {"member": "methylated amorphous SiO₂ (a model of SiOCH), with 2.8 Si–CH₃ and 1.4 OH per nm²", "note": "Ru(tmm)(CO)₃ → Ru(tmm)(CO)₂* + CO.", "r²SCAN+rVV10": 1.34, "rev-vdW-DF2": 1.45, "optB88-vdW": 1.07, "HSE06-D3(BJ)": 1.32, "ωB97M-V": 1.05}], "agreement": {"margin": 0.1, "all methods": {"on_each_member's_sign": {"agree": 2, "disagree": 0}, "on_each_pair's_order": {"agree": 1, "disagree": 0}}, "rev-vdW-DF2 against r²SCAN+rVV10": {"on_each_member's_sign": {"agree": 2, "disagree": 0}, "on_each_pair's_order": {"agree": 1, "disagree": 0}, "mean_difference": 0.13, "mean_absolute_difference_as_percent_of_the_mean_size": 11.4, "mean_absolute_difference_in_changes_between_members_as_percent_of_their_mean_size": 10.3}, "optB88-vdW against r²SCAN+rVV10": {"on_each_member's_sign": {"agree": 2, "disagree": 0}, "on_each_pair's_order": {"agree": 1, "disagree": 0}, "mean_difference": -0.24, "mean_absolute_difference_as_percent_of_the_mean_size": 21.0, "mean_absolute_difference_in_changes_between_members_as_percent_of_their_mean_size": 15.4}, "HSE06-D3(BJ) against r²SCAN+rVV10": {"on_each_member's_sign": {"agree": 2, "disagree": 0}, "on_each_pair's_order": {"agree": 1, "disagree": 0}, "mean_difference": 0.045, "mean_absolute_difference_as_percent_of_the_mean_size": 5.7, "mean_absolute_difference_in_changes_between_members_as_percent_of_their_mean_size": 33.3}, "ωB97M-V against r²SCAN+rVV10": {"on_each_member's_sign": {"agree": 2, "disagree": 0}, "on_each_pair's_order": {"agree": 1, "disagree": 0}, "mean_difference": -0.185, "mean_absolute_difference_as_percent_of_the_mean_size": 16.2, "mean_absolute_difference_in_changes_between_members_as_percent_of_their_mean_size": 53.8}}}, {"quantity": "the whole precursor's adsorption energy on the layer with one molecule missing, in eV", "methods_and_checks": ["Plane-wave PAW DFT on slabs in the DFT code. Learned potentials proposed the structures, r²SCAN+rVV10 converged them, and any other method is a single point on those. Energies have no zero-point terms. Each member has the fastest of its searched reactions, by transition-state theory at 250 °C and 10 Pa, so the sort can change along the series. A product can fall back until its by-product leaves, or until a further step uses it up, which is assumed to take a second. An H atom that splits off an arriving molecule on a metal is assumed not to return. The layer is one packing in a small periodic cell, on an ideal slab, and a missing molecule repeats in every cell. A real layer has a range of gaps, and boundaries and dirt, and can spread aside to make room. A co-reactant can also change it, as by hydrolysing a silane's remaining ligands. So these numbers don't say whether a real film grows. No barrier in a layer has been checked against a measurement. Forty cases on layers were searched again, from another seed and with twice the effort. In r²SCAN+rVV10, 76 bound states moved by 0.06 eV on average (5% of the binding), and three were lower by 0.2 to 0.9 eV. 126 reactions' tops moved by 0.15 eV (13% of their mean distance from the gas's level): 12 were lower by 0.2 to 1.3 eV, and 14 higher by 0.2 to 1.0. So the fastest rate at 250 °C moved over a hundredfold on 17 of 75 faces. Both searches share their potentials and their rules for sites, and can miss the same path. These are calculated steps on ideal slabs, and no forecast of whether or where a film grows, even where the methods agree. A rule that we built on such steps called 22 of 50 published cases of selective deposition rightly (44%), where always saying “no selectivity” gets 25."], "members": [{"member": "amorphous SiO₂ with 4.1 OH per nm²", "r²SCAN+rVV10": -0.66, "rev-vdW-DF2": -0.6, "optB88-vdW": -0.93, "HSE06-D3(BJ)": -0.75, "ωB97M-V": -0.75}, {"member": "bare Ru(0001)", "r²SCAN+rVV10": -1.28, "rev-vdW-DF2": -0.96, "optB88-vdW": -1.1}], "agreement": {"margin": 0.1, "all methods": {"on_each_member's_sign": {"agree": 2, "disagree": 0}, "on_each_pair's_order": {"agree": 1, "disagree": 0}}, "rev-vdW-DF2 against r²SCAN+rVV10": {"on_each_member's_sign": {"agree": 2, "disagree": 0}, "on_each_pair's_order": {"agree": 1, "disagree": 0}, "mean_difference": 0.19, "mean_absolute_difference_as_percent_of_the_mean_size": 19.6, "mean_absolute_difference_in_changes_between_members_as_percent_of_their_mean_size": 41.9}, "optB88-vdW against r²SCAN+rVV10": {"on_each_member's_sign": {"agree": 2, "disagree": 0}, "on_each_pair's_order": {"agree": 1, "disagree": 0}, "mean_difference": -0.045, "mean_absolute_difference_as_percent_of_the_mean_size": 23.2, "mean_absolute_difference_in_changes_between_members_as_percent_of_their_mean_size": 72.6}}}]}